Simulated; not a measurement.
{"formula": "Zr2Mn2C3", "space_group": "C2/m", "property": "plasma frequency and Fermi velocity", "method": {"name": "r²SCAN", "program": "The DFT code and BoltzTraP2 26.3.1", "known_error": "In our tests on 28 metals, its plasma frequencies missed the measured ones by 13% in the median and were mostly too high, most of all in the magnets Fe and FeSn, at 1.7 and 2.6 times the measured."}, "notes": ["BoltzTraP2 interpolated the bands from 13225 irreducible k-points. The sums over the Fermi surface are at 300 K, without spin–orbit coupling, averaged over magnetic domains. The plasma frequency is Drude's, unscreened. All electrons are taken to have one mean free path λ, which isn't calculated. Correlations that make electrons heavier are left out.", "These are the figures of the magnetic order that is given, and can change much with that order.", "The remaining notes are on the crystal's structure and ground state.", "r²SCAN can give a metal moments that are too large, or that the real one lacks, and can choose the wrong order."], "caution": "Some of these results are doubtful; see the notes after them.", "structure": {"cell": {"a": 10.776, "b": 3.199, "c": 5.244, "beta": 108.25}, "sites": [["Zr", "4i", 0.3863, 0, 0.157], ["Mn", "4i", 0.1484, 0, 0.3417], ["C", "2a", 0, 0, 0], ["C", "4i", 0.2462, 0, 0.7353]], "relaxed_in": "r²SCAN", "starting_structure": "a guess, made by putting other elements into a known structure and scaling its cell"}, "values": {"plasma_frequency_eV": 0.71, "rms_fermi_velocity_1e5_m_per_s": 1.7, "resistivity_times_mean_free_path_1e-16_ohm_m2": 186, "lowest_plasma_frequency_eV": 0.51, "highest_plasma_frequency_eV": 0.9, "resistivity_times_mean_free_path_along_best_axis_1e-16_ohm_m2": 130, "resistivity_times_mean_free_path_along_worst_axis_1e-16_ohm_m2": 301}, "ground_state": {"method": "r²SCAN", "program": "dft", "energy_above_hull_meV_per_atom": 64, "magnetic_order": "antiferromagnetic"}, "notes_on_the_results": {"notes": ["The plasma frequency is 0.90 eV at 18° from [10−1], 0.66 along b and 0.51 at 21° from [101], with a root mean square of 0.71. On their own k-mesh, these sums have 0.081 states per eV and atom at the Fermi level.", "The resistivity times λ is 130 × 10⁻¹⁶ Ω m² at 19° from [10−1], 197 along b and 301 at 21° from [101], with a harmonic mean of 186.", "These figures aren't quite converged: between the two densest k-meshes that were used, the lowest, the middle and the highest plasma frequency differ by 0.01, 0.01 and 0.04 eV, and their root mean square by 3%.", "In this method it has few carriers, whose number rests on a slight overlap of the bands, so these figures are only rough.", "The remaining notes are on the crystal's structure and ground state.", "In its magnetic order, a distortion strains the crystal by up to 0.6% and shifts atoms by up to 0.05 Å, which is averaged out in the structure that is given."]}, "run_times": {"this_property": ["r²SCAN single point with band energies, 34 runs (14 atoms, 560 k-points, spin-polarised): from 34 s to 66 s (both of those: bands at 735 k-points) on 16 vCPUs, summing to 30 min.", "BoltzTraP2, band interpolation and Boltzmann transport, 3 runs (14 atoms, 8 bands): from 4 s (232 irreducible k-points) to 13 s (1,766 irreducible k-points) on 4 vCPUs (AMD EPYC), summing to 22 s.", "BoltzTraP2, band interpolation and Boltzmann transport, 2 runs (14 atoms, 8 bands): 43 s (4,762 irreducible k-points) and 9.7 min (13,225 irreducible k-points) on 32 vCPUs.", "Together these used 14 vCPU-hours."]}}